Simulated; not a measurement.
{"formula": "BaLaSi4N7", "space_group": "P6_3mc", "property": "orbital make-up of the electronic states", "method": {"name": "r²SCAN, with Löwdin's projections of the states", "program": "our DFT code", "known_error": "In our tests on 61 crystals, our DFT code and VASP agreed within 0.05 eV on a centre and 1 point on a share nine times in ten, but another choice of orbitals often changes a share by 10 to 60% of itself, and typically moves a centre by 0.1 eV, or by 0.3 for an early metal's d and 0.7 for a metal's p."}, "notes": ["Our DFT code projects the states on free atoms' orbitals, made orthogonal by Löwdin's method, and our own script averages over energy, so counts and shares are approximate.", "A shell's centre is the mean energy of the middle 80% of its filled states, over all its element's atoms, and its marks are the means around their 10% and 90% points. Its count includes its share of the bonds, so a formally empty shell has one too.", "What a shell has below the lowest energy that is counted, as in the 2s bands of N, O and F, is left out, so its count can be short.", "Energies are from the valence-band top, and states are counted down to −12 eV, or −17 for Ba 5p. A shell may have gaps between its marks, so its centre is a mean and needn't be a level. Weight in a distant band can pull a mark far out, and the centre too.", "The shares of the highest filled and the lowest empty state are means over any states that are degenerate with them. Those within 0.3 eV can differ, since a flatter band nearby can outweigh that state.", "The empty d shell of Ba is projected on for the shares, and not for the counts.", "The d shells of Ba and La are wide enough to take in part of the neighbours' states, so their weight in the filled states can be too high.", "The f shell of La is empty in the free atom, so its count is mixed in from other states, and its weight in the filled states depends much on the projection.", "r²SCAN puts the empty f levels of La too low, so their share of the lowest empty states can be too high.", "These states are calculated without spin–orbit coupling, which would split Ba 5p.", "The remaining notes are on the crystal's structure and ground state.", "The gap in r²SCAN is typically 20 to 30% too narrow, by our tests."], "caution": "Some of these results are doubtful; see the notes after them.", "values": {"filled_shells": {"Ba 5p": {"electrons_per_atom": 5.9, "centre_eV": -11.73, "lower_mark_eV": -11.9, "upper_mark_eV": -11.0}, "La 5d": {"electrons_per_atom": 1.4, "centre_eV": -2.96, "lower_mark_eV": -6.6, "upper_mark_eV": -0.9}, "La 4f": {"electrons_per_atom": 0.3, "centre_eV": -1.58, "lower_mark_eV": -4.7, "upper_mark_eV": -0.5}, "Si 3p": {"electrons_per_atom": 1.2, "centre_eV": -4.68, "lower_mark_eV": -7.1, "upper_mark_eV": -2.4}, "N 2p": {"electrons_per_atom": 4.4, "centre_eV": -2.98, "lower_mark_eV": -6.7, "upper_mark_eV": -0.7}}, "shares_within_0.3_eV_of_the_valence_band_top_percent": {"N 2p": 89, "Ba 5d": 3, "La 5d": 2, "Si 3p": 1, "La 4f": 1, "the rest": 3}, "shares_within_0.3_eV_of_the_conduction_band_bottom_percent": {"Si 3p": 23, "La 5d": 8, "N 2p": 8, "La 4f": 4, "Ba 5d": 1, "the rest": 56}, "shares_of_the_highest_filled_state_percent": {"N 2p": 92, "La 4f": 2, "Ba 5d": 1, "Si 3p": 1, "La 5d": 1, "the rest": 3}, "shares_of_the_lowest_empty_state_percent": {"Si 3p": 22, "La 5d": 7, "N 2p": 5, "La 4f": 4, "the rest": 62}}, "structure": {"cell": {"a": 6.185, "c": 10.087}, "sites": [["Ba", "2b", "1/3", "2/3", 0], ["La", "2b", "1/3", "2/3", 0.3717], ["Si", "2a", 0, 0, 0.4534], ["Si", "6c", 0.1749, 0.8251, 0.681], ["N", "2a", 0, 0, 0.2638], ["N", "6c", 0.148, 0.852, 0.5144], ["N", "6c", 0.4835, 0.5165, 0.7283]], "relaxed_in": "r²SCAN", "starting_structure": "a guess, made by putting other elements into another crystal's structure, and relaxing or resizing it with learned potentials"}, "ground_state": {"method": "r²SCAN", "program": "our DFT code", "energy_above_hull_meV_per_atom": 88, "magnetic_order": "none"}, "notes_on_the_results": {"notes": ["The highest energy at which Ba 5p holds most of the states is −11.54 eV, and the next band begins 3.05 eV above that.", "The rest of the states lies in shells that aren't named, such as most elements' outer s, or in no orbital, as between the atoms. At the conduction-band bottom it is so large that the named shells are a poor description. Most metals' empty p shells aren't projected on, so their neighbours' counts and shares take in part of that weight."]}, "run_times": {"this_property": ["Our DFT code, r²SCAN single point with density of states, 2 runs (26 atoms, 75 k-points, 726-point k-mesh for the density of states): 38 to 45 s each on 16 vCPUs (AMD EPYC).", "Of these, the runs added for the analysis of the shells (methods run: r²SCAN) used 12 vCPU-minutes.", "Of these, the runs added for the analysis of the band edges (methods run: r²SCAN) used 10 vCPU-minutes.", "A calculation may also rest on runs that weren't added for it."]}}